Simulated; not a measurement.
{"formula": "Fr3ScS3", "space_group": "C2/m", "property": "orbital make-up of the electronic states", "method": {"name": "r²SCAN+rVV10, with Löwdin's projections of the states", "program": "our DFT code", "known_error": "In our tests on 61 crystals, our DFT code and VASP agreed within 0.05 eV on a centre and 1 point on a share nine times in ten, but another choice of orbitals often changes a share by 10 to 60% of itself, and typically moves a centre by 0.1 eV, or by 0.3 for an early metal's d and 0.7 for a metal's p."}, "notes": ["Our DFT code projects the states on free atoms' orbitals, made orthogonal by Löwdin's method, and our own script averages over energy, so counts and shares are approximate.", "A shell's centre is the mean energy of the middle 80% of its filled states, over all its element's atoms, and its marks are the means around their 10% and 90% points. Its count includes its share of the bonds, so a formally empty shell has one too.", "Energies are from the valence-band top, and states are counted down to −17 eV. A shell may have gaps between its marks, so its centre is a mean and needn't be a level. Weight in a distant band can pull a mark far out, and the centre too.", "The shares of the highest filled and the lowest empty state are means over any states that are degenerate with them. Those within 0.3 eV can differ, since a flatter band nearby can outweigh that state.", "The rest of the states lies in shells that aren't named, such as most elements' outer s, or in no orbital, as between the atoms. At the lowest empty state it is so large that the named shells are a poor description. Most metals' empty p shells aren't projected on, so their neighbours' counts and shares take in part of that weight.", "The d shell of Sc is wide enough to take in part of the neighbours' states, so its weight in the filled states can be too high.", "The values leave out spin–orbit coupling.", "The remaining notes are on the crystal's structure and ground state.", "Nearly all the compounds of Fr from which the hull is built are copies of like elements' compounds, so a missing competing phase is likelier than usual.", "The gap in r²SCAN+rVV10 is typically 20 to 30% too narrow, by our tests."], "structure": {"cell": {"a": 9.375, "b": 13.875, "c": 8.553, "beta": 104.26}, "sites": [["Fr", "4g", 0, 0.1765, 0], ["Fr", "4h", 0, 0.267, 0.5], ["Fr", "4i", 0.3786, 0, 0.1468], ["Sc", "4i", 0.1626, 0, 0.6464], ["S", "4i", 0.1012, 0, 0.3461], ["S", "8j", 0.2115, 0.3595, 0.2252]], "relaxed_in": "r²SCAN+rVV10", "starting_structure": "a guess, made by putting other elements into another crystal's structure, with its cell estimated from like compounds, by learned potentials and a fit to DFT's volumes"}, "values": {"filled_shells": {"Sc 3d": {"electrons_per_atom": 1.7, "centre_eV": null, "lower_mark_eV": null, "upper_mark_eV": -0.6}, "S 3p": {"electrons_per_atom": 5.1, "centre_eV": -0.88, "lower_mark_eV": -1.9, "upper_mark_eV": -0.2}}, "shares_within_0.3_eV_of_the_valence_band_top_percent": {"S 3p": 93, "Sc 3d": 2, "the rest": 5}, "shares_within_0.3_eV_of_the_conduction_band_bottom_percent": {"Sc 3d": 59, "S 3p": 3, "the rest": 37}, "shares_of_the_highest_filled_state_percent": {"S 3p": 94, "Sc 3d": 2, "the rest": 5}, "shares_of_the_lowest_empty_state_percent": {"Sc 3d": 25, "S 3p": 1, "the rest": 74}}, "ground_state": {"method": "r²SCAN+rVV10", "program": "our DFT code", "energy_above_hull_meV_per_atom": 0, "magnetic_order": "none"}, "notes_on_the_results": {"notes": ["Part of Sc 3d lies far down, among the s bands, which pull its lower mark down to −7.6 eV, and can pull its centre too, which comes out at −1.39 eV, so neither is given as a value."]}, "run_times": {"this_property": ["Our DFT code, r²SCAN+rVV10 single point with density of states (14 atoms, 48 k-points, 448-point k-mesh for the density of states): 71 s on 16 vCPUs (Intel Xeon)."]}}